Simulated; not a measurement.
{"material": "Ia-3 Y₂O₃(110) on F-43m ZnTe(110)", "family": "junctions of semiconductors and insulators", "design": {"substrate": "ZnTe", "film": "Y2O3", "fit": 1}, "method": "One abrupt interface between two stoichiometric slabs in vacuum, at 0 K, with the film strained to the substrate. Indices are on the axes of each space group's standard setting. Each crystal was relaxed beforehand in r²SCAN+rVV10 in VASP. The learned potential PET-MAD ranked its faces and endings, and with D3 chose the arrangement, and but for magnetic metals and some other magnets set the film's thinning and inner displacements and each slab's far face, which DFT holds as they are. r²SCAN+rVV10 in our DFT code (PAW, 480 eV, dipole correction) relaxed up to 6 Å on each side of the interface, and the same atoms of each slab alone, for up to three pairs of endings. The values are those of the pair with the highest work of separation less the cost of its two cuts, which is the potential's less what the bare slabs gain in DFT. Band edges are those of the unstrained bulk crystals in HSE06, plus any spin–orbit shift from r²SCAN in VASP, lined up by the atoms' potentials in each slab's middle, and followed to the interface along any field there.", "check_against_measurements": {"summary": "The valence offsets were compared with published measurements on 103 pairs, whatever face was measured, and the conduction offsets on 40, many of them derived from measured gaps. They were 0.91 and 0.93 eV off (root mean square). Half of the valence offsets were within 0.38 eV, but 19 missed by over 1 eV, and the worst by 3.9 eV. Sorted afterwards, those with a face that is said to be made neutral by a partly filled plane, or with a warning of a field, did no better than predicting no change, and those with a gap of over 6 eV were about 1.2 eV off. The work and the dipole are unchecked. About a fifth of the library was added after this comparison: most of its magnets, ordered alloys and semimetals, every crystal of over 24 atoms, and those with Pr, Nd or a noble gas.", "properties": {"valence offset": {"bar": "missed, with a mean error in a change of 0.92 eV, against a bar of 0.35 and 1.76 for predicting no change", "least_change_taken_as_resolved": "0.95 eV"}, "conduction offset": {"bar": "missed, with a mean error in a change of 0.70 eV, against a bar of 0.35 and 1.42 for predicting no change", "least_change_taken_as_resolved": "0.95 eV"}}}, "known_limit": "Our DFT code often warns that a k-mesh, which is shifted off Γ, lacks the crystal's symmetry. For 107 bulk crystals with that warning, the HSE06 gaps were within 0.1 eV of VASP's. Its effect on the slabs is untested.", "warnings": ["Only those faces of Y₂O₃ that have small cells were tried, so it may have one of lower energy.", "Nothing tests how far the two crystals would react in time, or whether this interface could be grown. Other faces, endings or oxygen contents can give very different values."], "substrate": {"formula": "ZnTe", "space_group": "F-43m", "lattice_lengths_A": [6.085, 6.085, 6.085], "face": "(110)", "cells_in_the_ending": 1, "outer_planes_before_relaxing": "ZnTe, ZnTe at 2.2 Å", "on_the_relaxed_bare_face": "each element's outermost atom lies at a depth of 0.0 Å for Te and 0.7 Å for Zn", "hse06_gap_eV": 2.03, "r2scan_rvv10_gap_without_spin_orbit_coupling_eV": 1.83, "spin_orbit_coupling_included": true, "bare_ionisation_energy_eV": 5.37, "bare_electron_affinity_eV": 3.34}, "film": {"formula": "Y2O3", "space_group": "Ia-3", "lattice_lengths_A": [10.585, 10.585, 10.585], "face": "(110)", "cells_in_the_ending": 1, "outer_planes_before_relaxing": "Y₃O₃, YO₃ at 0.4 Å, YO₃ at 1.9 Å, Y₃O₂ at 2.2 Å", "on_the_relaxed_bare_face": "each element's outermost atom lies at a depth of 0.0 Å for O and 0.0 Å for Y", "note": "The lattice lengths are the unstrained crystal's, and the bare levels the strained film's.", "hse06_gap_eV": 5.68, "r2scan_rvv10_gap_without_spin_orbit_coupling_eV": 4.61, "spin_orbit_coupling_included": true, "bare_ionisation_energy_eV": 5.91, "bare_electron_affinity_eV": 0.23}, "fit": "2 cells of Y₂O₃(110) on 6 of ZnTe(110), with [001] along [1-1-1], in 157.1 Å² and 308 atoms; the film is strained by −0.4% and −0.4% in the plane and +0.5% along its normal", "values": {"valence_offset_eV": -1.63, "conduction_offset_eV": 2.02, "work_of_separation_J_per_m2": 0.51, "shortest_distance_across_A": 1.91, "interface_dipole_eV": -1.09, "alignment": "straddling (type I), with the lower conduction edge in ZnTe and the higher valence edge in ZnTe"}, "standard_errors": {}, "definitions": {"valence_offset_eV": "The film's valence edge less the substrate's.", "conduction_offset_eV": "The film's conduction edge less the substrate's.", "work_of_separation_J_per_m2": "The energy to part the interface into two relaxed slabs, with the film still strained.", "shortest_distance_across_A": "The shortest distance between an atom of the substrate and one of the film.", "interface_dipole_eV": "How far joining raises the film's levels against the substrate's, from where a common vacuum level puts them."}, "search": ["the learned potential PET-MAD, with D3's dispersion, relaxed 64 placings of 2 pairs of endings, and has a work of separation of 0.60 J/m² for this one", "ZnTe ends, before relaxing and in one cell of its face, in ZnTe, ZnTe at 2.2 Å", "Y₂O₃ ends, before relaxing and in one cell of its face, in Y₃O₃, YO₃ at 0.4 Å, YO₃ at 1.9 Å, Y₃O₂ at 2.2 Å"], "other_endings": ["in the same DFT with Y₂O₃ ending in YO₃, Y₃O₂ at 0.4 Å, O at 0.6 Å, Y₃O₃ at 2.1 Å, which ranks 0.02 J/m² behind: valence offset −1.73 eV, conduction offset +1.92 eV, dipole −1.01 eV and work of separation 0.49 J/m², with a bare ionisation energy of 6.09 eV for Y₂O₃ and O–Zn nearest across (its joined cell's furthest atom, of Zn, moved 0.80 Å)"], "bonding": "shortest distance across 1.91 Å (O–Zn, the film's atom first); contacts within 1.17 times their covalent radii and 0.7 Å of both atoms' shortest: O–Zn 1.3 per nm² at 1.91 Å, Y–Te 5.1 per nm² at 3.20–3.56 Å, Y–Zn 0.6 per nm² at 3.41 Å", "structure": {"cell_A": [[8.606, 6.085, 0.0], [-8.606, 12.171, 0.0], [0.0, 0.0, 50.4]], "symbols": "Zn Te Zn Te Zn Te Zn Te Zn Te Zn Te Zn Te Zn Te Zn Te Zn Te Zn Te Zn Te Zn Te Zn Te Zn Te Zn Te Zn Te Zn Te Zn Te Zn Te Zn Te Zn Te Zn Te Zn Te Zn Te Zn Te Zn Te Zn Te Zn Te Zn Te Zn Te Zn Te Zn Te Zn Te Zn Te Zn Te Zn Te Zn Te Zn Te Zn Te Zn Te Zn Te Zn Te Zn Te Zn Te Zn Te Zn Te Zn Te Zn Te Zn Te Zn Te Zn Te Zn Te Zn Te O Y O O Y Y O O Y O Y O O O Y Y O O O Y O Y O O Y Y O O Y O Y O O O Y Y O O O Y O Y O O Y Y O O Y O Y O O O Y Y O O O Y O Y O O Y Y O O Y O Y O O O Y Y O O O Y O Y O O Y Y O O Y O Y O O O Y Y O O O Y O Y O O Y Y O O Y O Y O O O Y Y O O O Y O Y O O Y Y O O Y O Y O O O Y Y O O O Y O Y O O Y Y O O Y O Y O O O Y Y O O O Y O Y O O Y Y O O Y O Y O O O Y Y O O O Y O Y O O Y Y O O Y O Y O O O Y Y O O O Y", "substrate_atoms": 108, "positions_from_the_learned_potential_A": [[4.3, 11.7, 7.29], [-2.15, 10.49, 6.56], [-2.15, 9.14, 8.82], [-4.31, 7.61, 8.93], [-4.3, 12.16, 11.07], [-2.15, 10.63, 11.03], [-2.15, 9.13, 13.2], [-4.3, 7.61, 13.2], [4.3, 12.17, 15.35], [-2.15, 10.65, 15.35], [-2.15, 9.13, 17.5], [-4.3, 7.61, 17.5], [-4.29, 6.16, 19.73], [-2.15, 10.6, 19.69], [-2.2, 9.1, 21.88], [-4.27, 7.51, 22.04], [-4.11, 6.12, 24.46], [-2.22, 10.53, 24.14], [-4.31, 11.7, 7.29], [-2.15, 16.57, 6.56], [-2.15, 15.23, 8.82], [-4.31, 13.7, 8.93], [4.3, 6.07, 11.07], [-2.15, 16.72, 11.03], [-2.15, 15.21, 13.2], [-4.3, 13.69, 13.2], [-4.3, 12.17, 15.35], [-2.15, 16.73, 15.35], [-2.15, 15.21, 17.5], [-4.3, 13.69, 17.5], [-4.29, 12.11, 19.58], [6.44, 4.59, 19.62], [-2.21, 15.29, 21.79], [-4.28, 13.7, 21.68], [-4.36, 11.72, 23.3], [6.38, 4.57, 23.94], [-0.01, 17.79, 7.29], [2.15, 4.4, 6.56], [2.15, 3.06, 8.82], [-0.0, 1.53, 8.93], [0.0, 6.07, 11.07], [2.15, 4.55, 11.03], [2.15, 3.04, 13.2], [-0.0, 1.52, 13.2], [0.0, 0.0, 15.35], [2.15, 4.56, 15.35], [2.15, 3.04, 17.5], [-0.0, 1.52, 17.5], [0.02, 18.23, 19.6], [2.15, 4.6, 19.61], [2.19, 3.05, 21.71], [-0.01, 1.61, 21.66], [-0.07, 17.93, 23.33], [2.2, 4.32, 23.95], [-0.01, 5.62, 7.29], [2.15, 10.49, 6.56], [2.15, 9.14, 8.82], [-0.0, 7.61, 8.93], [0.0, 12.16, 11.07], [2.15, 10.63, 11.03], [2.15, 9.13, 13.2], [0.0, 7.61, 13.2], [-0.0, 6.09, 15.35], [2.15, 10.65, 15.35], [2.15, 9.13, 17.5], [-0.0, 7.61, 17.5], [-0.0, 6.12, 19.65], [2.17, 10.69, 19.64], [2.23, 9.19, 21.78], [0.05, 7.69, 21.81], [0.09, 5.63, 23.38], [2.26, 10.69, 24.02], [-0.01, 11.7, 7.29], [-6.46, 10.49, 6.56], [-6.46, 9.14, 8.82], [-0.0, 13.7, 8.93], [0.0, 18.25, 11.07], [-6.45, 10.63, 11.03], [2.15, 15.21, 13.2], [0.0, 13.69, 13.2], [-0.0, 12.17, 15.35], [-6.45, 10.65, 15.35], [2.15, 15.21, 17.5], [0.0, 13.69, 17.5], [-0.02, 12.15, 19.61], [-6.45, 10.6, 19.67], [-6.38, 9.03, 21.81], [-0.04, 13.72, 21.76], [-0.06, 11.72, 23.36], [-6.55, 10.57, 23.95], [4.3, 5.62, 7.29], [-2.15, 4.4, 6.56], [-2.15, 3.06, 8.82], [4.3, 7.61, 8.93], [4.3, 12.16, 11.07], [-2.15, 4.55, 11.03], [6.45, 9.13, 13.2], [4.3, 7.61, 13.2], [4.3, 6.09, 15.35], [-2.15, 4.56, 15.35], [6.45, 9.13, 17.5], [4.3, 7.61, 17.5], [4.29, 6.13, 19.68], [-2.17, 4.6, 19.63], [6.38, 9.11, 21.71], [4.27, 7.57, 21.91], [4.05, 6.2, 24.2], [-2.11, 4.44, 23.91], [-4.39, 8.05, 43.84], [6.13, 9.19, 43.66], [-2.23, 5.26, 43.77], [1.61, 7.69, 43.62], [4.19, 11.99, 43.47], [-0.11, 8.93, 43.44], [-1.99, 10.07, 43.58], [2.02, 3.34, 43.27], [2.21, 14.74, 43.29], [4.14, 9.68, 43.23], [-3.21, 8.78, 42.12], [0.92, 9.94, 41.88], [-1.41, 3.34, 41.82], [-1.08, 7.9, 41.85], [-1.47, 5.68, 41.73], [-5.8, 11.72, 41.81], [0.72, 5.31, 41.58], [-3.62, 6.55, 41.55], [-5.25, 9.55, 41.59], [0.83, 3.03, 41.48], [-4.46, 12.6, 40.17], [-0.29, 9.09, 40.05], [-2.54, 9.68, 40.09], [2.33, 12.73, 39.9], [2.02, 14.98, 39.83], [6.3, 8.89, 39.81], [1.69, 8.1, 39.77], [-2.06, 5.06, 39.6], [4.31, 11.75, 39.59], [-0.15, 2.12, 39.5], [-5.39, 11.74, 38.2], [0.66, 5.18, 38.12], [-0.94, 8.23, 38.11], [-5.3, 9.43, 38.05], [-3.09, 9.09, 37.96], [1.2, 3.0, 37.96], [-3.51, 6.9, 37.87], [-3.19, 11.41, 37.8], [3.08, 10.89, 37.79], [-1.36, 6.04, 37.71], [-0.07, 11.14, 36.4], [1.87, 6.04, 36.32], [-6.55, 11.41, 36.31], [-2.44, 4.8, 36.16], [-0.15, 8.89, 36.08], [4.16, 11.93, 36.08], [2.14, 12.98, 36.0], [-2.35, 9.42, 35.84], [-2.17, 11.74, 35.83], [-0.23, 6.64, 35.76], [1.06, 2.62, 34.44], [-3.38, 6.89, 34.36], [-5.72, 9.41, 34.35], [3.21, 10.89, 34.29], [-5.81, 11.73, 34.2], [-1.5, 5.65, 34.2], [-3.61, 11.4, 34.11], [0.64, 9.56, 34.04], [-0.96, 3.47, 34.03], [-3.51, 9.08, 33.95], [-0.15, 6.52, 32.64], [4.01, 12.12, 32.56], [1.76, 3.6, 32.55], [-1.98, 9.69, 32.4], [6.3, 8.89, 32.32], [2.0, 14.98, 32.32], [-2.62, 5.05, 32.24], [-6.37, 11.14, 32.08], [-0.01, 8.71, 32.07], [-4.45, 8.22, 32.0], [-1.12, 5.67, 30.68], [-3.66, 11.25, 30.61], [3.39, 11.26, 30.55], [-1.01, 3.35, 30.54], [1.19, 2.99, 30.47], [-3.1, 9.07, 30.43], [0.82, 9.92, 30.36], [1.1, 5.34, 30.29], [-1.22, 7.85, 30.31], [-5.67, 12.14, 30.23], [-4.29, 8.02, 28.81], [6.18, 9.07, 28.8], [-2.31, 5.33, 28.8], [1.97, 7.82, 28.54], [4.12, 11.92, 28.49], [-0.17, 8.87, 28.49], [-2.15, 9.93, 28.5], [1.95, 3.32, 28.37], [2.14, 14.81, 28.19], [4.07, 9.67, 28.12], [-3.2, 8.68, 26.96], [1.03, 9.99, 27.03], [-1.23, 3.32, 27.05], [-1.2, 7.71, 27.0], [-1.45, 5.6, 26.78], [-5.82, 11.75, 26.83], [0.7, 5.31, 26.76], [-3.77, 6.5, 26.3], [-5.05, 9.75, 26.72], [0.77, 3.02, 26.56], [4.22, 5.01, 43.84], [-2.47, 12.23, 43.66], [-2.23, 14.39, 43.77], [-6.99, 10.73, 43.62], [-4.42, 15.03, 43.47], [-0.11, 18.06, 43.44], [6.61, 7.03, 43.58], [2.02, 12.47, 43.27], [2.21, 5.61, 43.29], [-4.47, 12.72, 43.23], [5.39, 5.73, 42.12], [0.92, 0.81, 41.88], [-1.41, 12.47, 41.82], [-1.08, 17.02, 41.85], [-1.47, 14.8, 41.73], [2.81, 8.68, 41.81], [0.72, 14.44, 41.58], [-3.62, 15.68, 41.55], [3.35, 6.51, 41.59], [0.83, 12.15, 41.48], [4.15, 9.56, 40.17], [8.31, 6.05, 40.05], [6.06, 6.64, 40.09], [2.33, 3.61, 39.9], [2.02, 5.85, 39.83], [-2.31, 11.94, 39.81], [-6.92, 11.14, 39.77], [-2.06, 14.19, 39.6], [-4.3, 14.79, 39.59], [-0.15, 11.25, 39.5], [3.21, 8.7, 38.2], [0.66, 14.31, 38.12], [-0.94, 17.35, 38.11], [3.31, 6.38, 38.05], [5.51, 6.05, 37.96], [1.2, 12.13, 37.96], [5.09, 3.86, 37.87], [5.42, 8.37, 37.8], [-5.53, 13.93, 37.79], [-1.36, 15.17, 37.71], [-0.07, 2.02, 36.4], [1.87, 15.17, 36.32], [2.05, 8.37, 36.31], [-2.44, 13.93, 36.16], [-0.15, 18.02, 36.08], [-4.45, 14.98, 36.08], [2.14, 3.85, 36.0], [6.25, 6.37, 35.84], [6.43, 8.7, 35.83], [-0.23, 15.77, 35.76], [1.06, 11.74, 34.44], [5.23, 3.85, 34.36], [2.89, 6.37, 34.35], [-5.39, 13.93, 34.29], [2.79, 8.69, 34.2], [-1.5, 14.78, 34.2], [5.0, 8.36, 34.11], [-7.97, 12.6, 34.04], [-0.96, 12.6, 34.03], [5.09, 6.04, 33.95], [-0.15, 15.65, 32.64], [4.01, 2.99, 32.56], [1.76, 12.73, 32.55], [6.62, 6.65, 32.4], [-2.3, 11.93, 32.32], [2.0, 5.85, 32.32], [-2.62, 14.18, 32.24], [2.24, 8.1, 32.08], [-0.01, 17.83, 32.07], [4.15, 5.17, 32.0], [-1.06, 14.8, 30.67], [4.94, 8.24, 30.62], [-5.25, 14.3, 30.62], [-0.98, 12.45, 30.54], [1.21, 12.14, 30.44], [5.51, 6.04, 30.44], [0.79, 0.83, 30.39], [1.15, 14.47, 30.26], [-1.23, 17.0, 30.3], [2.93, 9.09, 30.19], [4.21, 5.12, 28.81], [-2.42, 12.12, 28.8], [-2.26, 14.43, 28.84], [-6.75, 10.93, 28.64], [-4.43, 14.98, 28.55], [-0.16, 18.1, 28.49], [6.41, 6.9, 28.51], [1.95, 12.48, 28.33], [2.07, 5.61, 28.37], [-4.53, 12.74, 28.23], [5.43, 5.54, 26.98], [1.03, 0.88, 26.83], [-1.39, 12.48, 26.9], [-1.17, 16.85, 27.11], [-1.52, 14.78, 26.73], [2.76, 8.74, 26.73], [0.68, 14.32, 26.66], [-3.65, 15.58, 26.64], [3.88, 6.9, 25.97], [0.66, 12.12, 26.62]], "relaxed_positions_A": [[4.3, 11.7, 7.29], [-2.15, 10.49, 6.56], [-2.15, 9.14, 8.82], [-4.31, 7.61, 8.93], [-4.3, 12.16, 11.07], [-2.15, 10.63, 11.03], [-2.15, 9.13, 13.2], [-4.3, 7.61, 13.2], [4.3, 12.17, 15.35], [-2.15, 10.65, 15.35], [-2.15, 9.13, 17.5], [-4.3, 7.61, 17.5], [-4.3, 6.16, 19.74], [-2.14, 10.59, 19.69], [-2.2, 9.1, 21.91], [-4.26, 7.5, 22.05], [-4.1, 6.05, 24.5], [-2.18, 10.54, 24.15], [-4.31, 11.7, 7.29], [-2.15, 16.57, 6.56], [-2.15, 15.23, 8.82], [-4.31, 13.7, 8.93], [4.3, 6.07, 11.07], [-2.15, 16.72, 11.03], [-2.15, 15.21, 13.2], [-4.3, 13.69, 13.2], [-4.3, 12.17, 15.35], [-2.15, 16.73, 15.35], [-2.15, 15.21, 17.5], [-4.3, 13.69, 17.5], [-4.28, 12.11, 19.58], [6.45, 4.59, 19.61], [-2.2, 15.31, 21.79], [-4.27, 13.7, 21.68], [-4.32, 11.72, 23.29], [6.4, 4.56, 23.94], [-0.01, 17.79, 7.29], [2.15, 4.4, 6.56], [2.15, 3.06, 8.82], [-0.0, 1.53, 8.93], [0.0, 6.07, 11.07], [2.15, 4.55, 11.03], [2.15, 3.04, 13.2], [0.0, 1.52, 13.2], [0.0, 0.0, 15.35], [2.15, 4.56, 15.35], [2.15, 3.04, 17.5], [0.0, 1.52, 17.5], [0.02, 18.24, 19.62], [2.15, 4.6, 19.61], [2.2, 3.06, 21.73], [-0.0, 1.61, 21.68], [-0.04, 17.92, 23.35], [2.23, 4.32, 23.97], [-0.01, 5.62, 7.29], [2.15, 10.49, 6.56], [2.15, 9.14, 8.82], [-0.0, 7.61, 8.93], [0.0, 12.16, 11.07], [2.15, 10.63, 11.03], [2.15, 9.13, 13.2], [0.0, 7.61, 13.2], [0.0, 6.09, 15.35], [2.15, 10.65, 15.35], [2.15, 9.13, 17.5], [0.0, 7.61, 17.5], [0.0, 6.13, 19.68], [2.16, 10.69, 19.64], [2.23, 9.18, 21.78], [0.04, 7.67, 21.84], [0.1, 5.61, 23.43], [2.26, 10.67, 24.01], [-0.01, 11.7, 7.29], [-6.46, 10.49, 6.56], [-6.46, 9.14, 8.82], [-0.0, 13.7, 8.93], [0.0, 18.25, 11.07], [-6.45, 10.63, 11.03], [2.15, 15.21, 13.2], [0.0, 13.69, 13.2], [0.0, 12.17, 15.35], [-6.45, 10.65, 15.35], [2.15, 15.21, 17.5], [0.0, 13.69, 17.5], [-0.02, 12.16, 19.63], [-6.44, 10.6, 19.66], [-6.35, 9.04, 21.8], [-0.02, 13.74, 21.76], [-0.04, 11.71, 23.33], [-6.52, 10.55, 23.95], [4.3, 5.62, 7.29], [-2.15, 4.4, 6.56], [-2.15, 3.06, 8.82], [4.3, 7.61, 8.93], [4.3, 12.16, 11.07], [-2.15, 4.55, 11.03], [6.45, 9.13, 13.2], [4.3, 7.61, 13.2], [4.3, 6.09, 15.35], [-2.15, 4.56, 15.35], [6.45, 9.13, 17.5], [4.3, 7.61, 17.5], [4.3, 6.12, 19.69], [-2.16, 4.61, 19.62], [6.38, 9.12, 21.71], [4.28, 7.57, 21.9], [4.09, 6.2, 24.2], [-2.1, 4.39, 23.93], [-4.4, 8.05, 43.86], [6.12, 9.18, 43.68], [-2.24, 5.26, 43.79], [1.6, 7.68, 43.64], [4.18, 11.99, 43.49], [-0.12, 8.93, 43.46], [-2.0, 10.07, 43.6], [2.01, 3.34, 43.28], [2.2, 14.74, 43.31], [4.13, 9.68, 43.25], [-3.23, 8.77, 42.14], [0.91, 9.93, 41.9], [-1.42, 3.34, 41.84], [-1.09, 7.89, 41.86], [-1.49, 5.67, 41.75], [-5.81, 11.72, 41.83], [0.7, 5.31, 41.6], [-3.63, 6.55, 41.57], [-5.26, 9.55, 41.6], [0.82, 3.02, 41.5], [-4.47, 12.59, 40.19], [-0.31, 9.09, 40.07], [-2.55, 9.68, 40.11], [2.32, 12.73, 39.92], [2.01, 14.98, 39.85], [6.29, 8.89, 39.83], [1.67, 8.1, 39.79], [-2.07, 5.06, 39.61], [4.29, 11.74, 39.61], [-0.16, 2.12, 39.52], [-5.4, 11.74, 38.22], [0.65, 5.18, 38.14], [-0.95, 8.22, 38.13], [-5.31, 9.42, 38.07], [-3.1, 9.09, 37.98], [1.19, 3.0, 37.98], [-3.52, 6.9, 37.89], [-3.2, 11.41, 37.82], [3.07, 10.89, 37.81], [-1.37, 6.04, 37.73], [-0.08, 11.14, 36.42], [1.86, 6.04, 36.34], [-6.56, 11.41, 36.33], [-2.45, 4.8, 36.18], [-0.16, 8.89, 36.1], [4.14, 11.93, 36.1], [2.13, 12.98, 36.02], [-2.36, 9.41, 35.86], [-2.18, 11.74, 35.85], [-0.24, 6.64, 35.78], [1.05, 2.61, 34.46], [-3.39, 6.89, 34.38], [-5.73, 9.41, 34.37], [3.2, 10.88, 34.3], [-5.82, 11.73, 34.22], [-1.51, 5.65, 34.22], [-3.62, 11.4, 34.13], [0.63, 9.56, 34.06], [-0.97, 3.47, 34.05], [-3.53, 9.08, 33.97], [-0.16, 6.52, 32.65], [4.0, 12.12, 32.58], [1.75, 3.6, 32.57], [-2.0, 9.69, 32.42], [6.29, 8.89, 32.34], [1.99, 14.97, 32.34], [-2.63, 5.05, 32.26], [-6.38, 11.14, 32.1], [-0.02, 8.7, 32.09], [-4.47, 8.21, 32.02], [-1.13, 5.66, 30.71], [-3.67, 11.25, 30.63], [3.38, 11.26, 30.57], [-1.02, 3.34, 30.56], [1.18, 2.98, 30.49], [-3.1, 9.07, 30.45], [0.8, 9.92, 30.38], [1.08, 5.34, 30.31], [-1.23, 7.84, 30.32], [-5.68, 12.14, 30.25], [-4.3, 8.02, 28.83], [6.16, 9.07, 28.84], [-2.33, 5.33, 28.84], [1.96, 7.81, 28.55], [4.1, 11.91, 28.52], [-0.18, 8.88, 28.52], [-2.16, 9.93, 28.52], [1.93, 3.32, 28.39], [2.13, 14.81, 28.22], [4.06, 9.67, 28.14], [-3.22, 8.67, 27.0], [1.03, 10.0, 27.05], [-1.24, 3.33, 27.09], [-1.22, 7.71, 27.02], [-1.47, 5.61, 26.82], [-5.83, 11.75, 26.87], [0.69, 5.3, 26.76], [-3.76, 6.48, 26.33], [-5.06, 9.76, 26.74], [0.75, 3.02, 26.58], [4.21, 5.0, 43.86], [-2.49, 12.23, 43.68], [-2.24, 14.39, 43.79], [-7.0, 10.73, 43.64], [-4.43, 15.03, 43.49], [-0.12, 18.06, 43.46], [6.6, 7.03, 43.6], [2.01, 12.47, 43.28], [2.2, 5.61, 43.31], [-4.48, 12.72, 43.25], [5.38, 5.73, 42.14], [0.91, 0.81, 41.9], [-1.42, 12.47, 41.84], [-1.09, 17.02, 41.86], [-1.49, 14.8, 41.75], [2.8, 8.68, 41.83], [0.7, 14.44, 41.6], [-3.63, 15.68, 41.57], [3.34, 6.51, 41.6], [0.82, 12.15, 41.5], [4.14, 9.55, 40.19], [8.3, 6.05, 40.07], [6.05, 6.64, 40.11], [2.32, 3.6, 39.92], [2.01, 5.85, 39.85], [-2.32, 11.93, 39.83], [-6.93, 11.14, 39.79], [-2.07, 14.19, 39.61], [-4.31, 14.79, 39.61], [-0.16, 11.25, 39.52], [3.2, 8.7, 38.22], [0.65, 14.31, 38.14], [-0.95, 17.35, 38.13], [3.29, 6.38, 38.07], [5.5, 6.04, 37.98], [1.19, 12.12, 37.98], [5.08, 3.85, 37.89], [5.4, 8.37, 37.82], [-5.54, 13.93, 37.81], [-1.37, 15.16, 37.73], [-0.08, 2.01, 36.42], [1.86, 15.17, 36.34], [2.04, 8.36, 36.33], [-2.45, 13.93, 36.18], [-0.16, 18.02, 36.1], [-4.46, 14.97, 36.1], [2.13, 3.85, 36.02], [6.24, 6.37, 35.86], [6.42, 8.69, 35.85], [-0.24, 15.77, 35.78], [1.05, 11.74, 34.46], [5.22, 3.84, 34.38], [2.88, 6.36, 34.37], [-5.4, 13.92, 34.3], [2.78, 8.69, 34.22], [-1.51, 14.78, 34.22], [4.99, 8.36, 34.13], [-7.98, 12.6, 34.06], [-0.97, 12.6, 34.05], [5.08, 6.04, 33.97], [-0.16, 15.65, 32.65], [4.0, 2.99, 32.58], [1.75, 12.72, 32.57], [6.61, 6.64, 32.42], [-2.31, 11.93, 32.34], [1.99, 5.85, 32.34], [-2.63, 14.18, 32.26], [2.23, 8.1, 32.1], [-0.02, 17.83, 32.09], [4.14, 5.17, 32.02], [-1.08, 14.8, 30.7], [4.93, 8.23, 30.64], [-5.26, 14.3, 30.64], [-1.0, 12.45, 30.55], [1.2, 12.14, 30.46], [5.5, 6.04, 30.47], [0.78, 0.82, 30.41], [1.14, 14.47, 30.28], [-1.24, 16.99, 30.32], [2.92, 9.08, 30.21], [4.19, 5.12, 28.84], [-2.44, 12.12, 28.83], [-2.28, 14.42, 28.87], [-6.76, 10.93, 28.66], [-4.45, 14.98, 28.58], [-0.17, 18.1, 28.52], [6.4, 6.9, 28.54], [1.94, 12.48, 28.35], [2.05, 5.6, 28.39], [-4.55, 12.74, 28.25], [5.42, 5.55, 27.02], [1.02, 0.87, 26.84], [-1.4, 12.48, 26.94], [-1.19, 16.86, 27.13], [-1.54, 14.78, 26.78], [2.76, 8.73, 26.74], [0.67, 14.33, 26.69], [-3.66, 15.59, 26.66], [3.91, 6.92, 25.95], [0.65, 12.13, 26.64]], "largest_force_eV_per_A": 0.041}, "run_times": ["structure search with the learned potential PET-MAD and D3 (308 atoms): 1,001 s on 16 vCPUs (AMD EPYC).", "r²SCAN+rVV10 potentials and edges of a bulk crystal in our DFT code, 2 runs (2 to 40 atoms): 4 to 9 s each on 16 vCPUs (AMD EPYC).", "HSE06 band edges of a bulk crystal in our DFT code (2 atoms): 26 s on 16 vCPUs (Intel Xeon).", "HSE06 band edges of a bulk crystal in our DFT code (40 atoms): 12 s on 60 vCPUs (AMD EPYC).", "r²SCAN+rVV10 relaxation of a slab in our DFT code, 5 runs (108 to 308 atoms): 89 to 2,255 s each on 16 vCPUs (AMD EPYC).", "r²SCAN+rVV10 single point of a slab in our DFT code, 5 runs (108 to 308 atoms): 76 to 708 s each on 16 vCPUs (AMD EPYC, Intel Xeon)."]}